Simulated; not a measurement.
{"film": "amorphous In–Si oxide (In:Si = 5:1)", "defect": "an oxygen vacancy", "series": "Oxygen vacancies in amorphous In–Si oxide (In:Si = 5:1), from site to site", "method": "Plane-wave PAW DFT in our DFT code, at the one k-point (¼, ¼, ¼) and at the film's own fixed lattice. r²SCAN found the structures, with the middle of a smooth cutoff at 330 eV in the searches and then at 540 eV. HSE06, DD-PBE0 and HISS are single points at those structures, at 510 eV. DD-PBE0 has 1/ε∞ = 0.274 of exact exchange, by the film's calculated ε∞, and HISS is a double range-separated hybrid. An even number of electrons was relaxed without spin, and then tested for a lower magnetic state in r²SCAN, but in the hybrids only at saddles with a narrow gap. \"HSE06, relaxed\" is no single point, but has each structure converged again in HSE06. At each charge DFT relaxed starting structures about the site, and for a full shell that stayed there a learned potential proposed more. The lowest form at the site was taken, which needn't be the lowest in the cell. Where hops were searched, it then settled, step by step, into any lower minimum that it reaches with its electrons kept, either over less than 0.2 eV or, if that minimum is no hop away, by a way no higher than its lowest hop. Values are for the settled form unless they say otherwise. A vacancy lies at that O site of the perfect film which is left over when all O are matched to those by the least movement, so it can move while trapped electrons stay on some of the same metals. An ionised one often settles at another site, and its main level then includes that move. Annealing, which wasn't done, would let an ionised one find lower sites and the glass close up further about it, and so raise its levels. Where no other start held two electrons, some moved metals or an O by 1 to 3 Å to make room for them, and how fast such a form arises is unknown. A hop moves an O or H by over 1.5 Å to another site, or changes what an H is bonded to. It keeps any trapped electrons at every minimum and saddle on its way, and in r²SCAN has a barrier back of at least 0.15 eV. Its barrier is r²SCAN's highest saddle over the start, with no zero-point energy or correction for images. Where it has several, those within 0.1 eV of that one were tested too, and some lower ones, as where its prefactor is large. Its rate adds the waiting time over any of them that lengthens the wait by a quarter or more in some method. An untested one may still be the slowest. A rate is along that one way, and counts no time in any minimum but the start. A hop's end may fall further. A single hop may be undone, so these aren't the activation energies of diffusion. Climbing-image nudged elastic bands (NEBs) ran towards the likeliest neighbouring minima. A saddle was sought at each hump, and any that converged was relaxed down both sides, until saddles, or NEBs with no hump, joined the two ends, or a few rounds had run. The lowest hops found are given, with each sort of end in turn. Rates are from harmonic transition-state theory with quantum modes and no thermal expansion, times Skodje and Truhlar's tunnelling factor for a parabolic barrier. A prefactor is one saddle's rate divided by exp(−barrier/kT), so it includes the zero-point energy, which the barrier leaves out. Every method's rate has r²SCAN's prefactor, in which any other mode within 15 cm⁻¹ of zero counts as 15. The modes are the whole cell's, at the lower cutoff. Structures and charges are r²SCAN's. A metal counts as bonded to O and to H within 2.65 and 2.45 Å for In and 2.15 and 1.95 Å for Si. A bond to O is broken or made if it passes that by 0.15 Å on both sides. Coordinates are in Å from the O, the vacant site, the H or the middle of two H.", "film's_making": "The film is modelled by 6 cubic and periodic cells of 155 atoms, with no surface and no hydrogen of their own. They're fully oxidised (In at +3, Si at +4), so no cation dopes them, and they have no carriers. A learned potential cooled each from a melt, at 30 K/ps from 1,900 to 700 K, at no pressure. Its cations began mixed at random, and cells so small can't show whether they would separate. r²SCAN relaxed the cells to zero pressure, though a cube keeps a shear stress, mostly of 1 to 2 GPa, and aged them: it put a vacancy (neutral, and +2) or a proton at each O, or a hydride beside each metal atom, relaxed, undid that and relaxed again, and kept forms that were over 0.04 eV lower with no O–O or metal–metal bond. A wider search can still find lower ones. A sputtered or ALD film isn't made so, and its structure may differ.", "known_errors": "A random sample of defects was repeated, across some tens of amorphous oxides of In or Sn with various other cations. At the same structures, 55 r²SCAN barriers differed in VASP by 0.04 eV (root mean square; 5% of their mean). Against the RPA at the same structures, 227 barriers differed by 14% of their mean in r²SCAN, 8% in HSE06, 7% in DD-PBE0 and 18% in HISS (root mean squares). On average r²SCAN's were 7% lower, and HISS's 7% higher. The following tests are of the same methods in amorphous In–Ga–Zn oxides, and not in this film. At 34 sites r²SCAN's search was repeated with twice the effort and another seed. Of their 50 lowest barriers, 37 stayed within 0.05 eV. The rest moved by a median of 24%, and three several-fold, mostly as the defect began in another form. At the full cutoff and with opposite finite differences, 12 hops' r²SCAN prefactors moved by 0.08 of a decade (root mean square; 20%), but the harmonic approximation itself wasn't tested. Converged again in cells eight times as large, in r²SCAN at the lower cutoff, 61 barriers moved by 0.10 eV (root mean square; 12% of their mean), and most where the defect rearranges the film widely. Nine more had saddles whose filled level lay over r²SCAN's conduction edge or within 0.3 eV of it, and at least four of those ionised. Even with their electrons kept at the defect, the nine fell by 25% on average (17% in HSE06 at those structures), and two by over 75%. ", "lab_check": "Nothing that this method gives for defects in this film has been checked against measurements. Against six measured amorphous oxides with Sn or Mg, HSE06's gaps were on average 31% too narrow, and HISS's and DD-PBE0's 12 and 15% off (root mean squares). What follows is of the same method in oxides of In, Ga and Zn alone. We found no measured barrier or rate that is known to be this defect's, so these values are unchecked. Models of films' anneals and transistors' drift that were built on like calculations have missed their tests against measurements.", "cell": {"atoms": "In50 Si10 O95", "side_Å": 12.71, "film's_density_g/cm³": 6.14}, "site": "cell 2, site 101 (In2Si), an O that was chosen at random, apart from its cell's others, but its defect then led to a lower form of the cell, in which it needn't be a typical one", "charges": [{"charge": "+2", "start": {"vacant_O_site_in_the_perfect_film,_which_isn't_the_chosen_one": {"its_metals_(and_how_many_O_each_has)": "In at 2.10 Å (6 O), In at 2.14 Å (6 O), In at 2.16 Å (6 O), In at 2.25 Å (6 O)", "Bader_charge_e": -1.29, "electron's_potential_energy_over_the_mean_at_O_eV": 0.3}}, "search": "20 relaxations at neighbouring places, 32 NEBs and 33 saddles", "hops": [{"hop": "the vacancy moves", "saddles_on_the_way": 2, "at_the_highest": "a rearrangement on the way", "film's_change": {"furthest_move": "O by 2.22 Å", "move_over_0.5_Å": "2 O and 1 In", "bonds_broken": "3 In–O", "bonds_made": "4 In–O"}, "saddle": {"its_unstable_mode_moves_most": "In", "moving_O's_metals": "In at 2.07 Å (5 O), In at 2.22 Å (6 O), In at 2.34 Å (7 O)", "atoms_within_3.5_Å_of_the_moving_O_xyz": "O 0.00 0.00 0.00; In -0.09 -1.13 1.73; In 0.14 1.99 0.98; In 1.10 0.17 -2.05; O 1.58 1.94 -0.66; O -0.09 0.79 2.75; O 0.28 -1.93 -2.15; In -1.67 -1.10 -2.11; O -0.54 -2.90 0.63; O 2.78 -0.78 -0.97; O -2.97 0.54 -0.56; O -1.55 2.72 -0.21; In 3.04 0.84 0.36; O -0.77 0.34 -3.20; Si -2.84 1.87 0.33; In 1.25 -3.10 -0.78", "imaginary_wavenumber_cm⁻¹": 83}, "end": {"metals_about_the_emptied_site": "In3"}, "end_over_the_start_eV": {"r²SCAN": -0.14, "HSE06": -0.18, "DD-PBE0": -0.19, "HISS": -0.24, "HSE06, relaxed": -0.15}, "barrier_eV": {"r²SCAN": 0.42, "HSE06": 0.43, "DD-PBE0": 0.44, "HISS": 0.47, "HSE06, relaxed": 0.46}, "barrier's_range_across_methods": {"eV": 0.05, "percent_of_their_mean": 10}, "zero-point_change_eV": -0.01, "rates": {"100 °C": {"prefactor_THz": 7.8, "log10_of_the_rate_per_second": {"r²SCAN": 7.2, "HSE06": 7.0, "DD-PBE0": 6.9, "HISS": 6.6, "HSE06, relaxed": 6.7}, "range_in_decades": 0.6}, "250 °C": {"prefactor_THz": 7.7, "log10_of_the_rate_per_second": {"r²SCAN": 8.8, "HSE06": 8.7, "DD-PBE0": 8.6, "HISS": 8.4, "HSE06, relaxed": 8.5}, "range_in_decades": 0.4}, "400 °C": {"prefactor_THz": 7.7, "log10_of_the_rate_per_second": {"r²SCAN": 9.7, "HSE06": 9.6, "DD-PBE0": 9.6, "HISS": 9.4, "HSE06, relaxed": 9.5}, "range_in_decades": 0.3}}}, {"hop": "the vacancy moves", "saddles_on_the_way": 1, "film's_change": {"furthest_move": "O by 1.76 Å", "move_over_0.5_Å": "1 O", "bonds_broken": "1 In–O", "bonds_made": "3 In–O"}, "saddle": {"its_unstable_mode_moves_most": "O", "moving_O's_metals": "In at 2.02 Å (5 O), In at 2.02 Å (5 O)", "atoms_within_3.5_Å_of_the_moving_O_xyz": "O 0.00 0.00 0.00; In -1.96 0.17 -0.46; In 1.62 -1.09 -0.53; O 2.39 0.97 -0.07; In 1.13 1.93 -1.59; O -1.91 2.10 0.59; O -2.72 -0.35 1.40; In -1.05 -0.75 2.81; In -0.19 2.51 1.86; O 0.83 -2.67 -1.62; O -2.09 1.31 -2.17; O 0.48 3.26 0.01; O -2.41 -1.59 -1.59; O 1.04 0.48 -3.12; O 2.68 -1.81 1.09; O 1.04 -0.91 3.19; In -0.48 -1.81 -2.95", "imaginary_wavenumber_cm⁻¹": 144}, "end": {"metals_about_the_emptied_site": "In4"}, "end_over_the_start_eV": {"r²SCAN": -0.06, "HSE06": -0.14, "DD-PBE0": -0.16, "HISS": -0.23, "HSE06, relaxed": -0.11}, "barrier_eV": {"r²SCAN": 0.47, "HSE06": 0.47, "DD-PBE0": 0.47, "HISS": 0.47, "HSE06, relaxed": 0.47}, "barrier's_range_across_methods": {"eV": 0.01, "percent_of_their_mean": 1}, "zero-point_change_eV": -0.01, "rates": {"100 °C": {"prefactor_THz": 22.0, "log10_of_the_rate_per_second": {"r²SCAN": 7.0, "HSE06": 7.0, "DD-PBE0": 7.0, "HISS": 6.9, "HSE06, relaxed": 7.0}, "range_in_decades": 0.1}, "250 °C": {"prefactor_THz": 22.0, "log10_of_the_rate_per_second": {"r²SCAN": 8.8, "HSE06": 8.8, "DD-PBE0": 8.8, "HISS": 8.8, "HSE06, relaxed": 8.8}, "range_in_decades": 0.1}, "400 °C": {"prefactor_THz": 22.0, "log10_of_the_rate_per_second": {"r²SCAN": 9.8, "HSE06": 9.8, "DD-PBE0": 9.8, "HISS": 9.8, "HSE06, relaxed": 9.8}, "range_in_decades": 0.0}}}, {"hop": "the vacancy moves", "saddles_on_the_way": 2, "at_the_highest": "a rearrangement on the way", "film's_change": {"furthest_move": "O by 2.12 Å", "move_over_0.5_Å": "6 O, 2 In and 1 Si", "bonds_broken": "4 In–O", "bonds_made": "6 In–O"}, "saddle": {"its_unstable_mode_moves_most": "O", "moving_O's_metals": "Si at 1.62 Å (4 O), In at 2.03 Å (5 O)", "atoms_within_3.5_Å_of_the_moving_O_xyz": "O 0.00 0.00 0.00; Si -0.17 1.18 -1.10; In -0.11 -1.93 0.64; O -1.26 2.26 -0.48; O 1.14 2.20 -1.02; O -0.58 0.65 -2.55; O 2.04 -1.34 1.27; In -1.35 1.73 1.96; In 2.83 -0.74 -0.84; O -2.18 -0.21 2.18; O 0.52 1.24 2.91; O 1.68 -1.62 -2.38; O -0.29 -1.82 2.79", "imaginary_wavenumber_cm⁻¹": 100}, "end": {"metals_about_the_emptied_site": "In2Si"}, "end_over_the_start_eV": {"r²SCAN": 0.84, "HSE06": 1.0, "DD-PBE0": 1.03, "HISS": 1.24, "HSE06, relaxed": 1.03}, "barrier_eV": {"r²SCAN": 1.03, "HSE06": 1.23, "DD-PBE0": 1.27, "HISS": 1.49, "HSE06, relaxed": 1.26}, "barrier's_range_across_methods": {"eV": 0.46, "percent_of_their_mean": 37}, "zero-point_change_eV": -0.07, "rates": {"100 °C": {"prefactor_THz": 56.0, "log10_of_the_rate_per_second": {"r²SCAN": -0.2, "HSE06": -2.8, "DD-PBE0": -3.4, "HISS": -6.4, "HSE06, relaxed": -3.3}, "range_in_decades": 6.2}, "250 °C": {"prefactor_THz": 40.0, "log10_of_the_rate_per_second": {"r²SCAN": 3.7, "HSE06": 1.8, "DD-PBE0": 1.4, "HISS": -0.8, "HSE06, relaxed": 1.4}, "range_in_decades": 4.5}, "400 °C": {"prefactor_THz": 35.0, "log10_of_the_rate_per_second": {"r²SCAN": 5.8, "HSE06": 4.4, "DD-PBE0": 4.0, "HISS": 2.4, "HSE06, relaxed": 4.1}, "range_in_decades": 3.5}}}]}, {"charge": "0", "start": {"vacant_O_site_in_the_perfect_film": {"its_metals_(and_how_many_O_each_has)": "Si at 1.63 Å (4 O), In at 2.11 Å (5 O), In at 2.23 Å (6 O)", "Bader_charge_e": -1.5, "electron's_potential_energy_over_the_mean_at_O_eV": -0.16}, "trapped_electrons": {"of_the_highest_filled_level": "In with 4 O has 20% (and gains 0.60 e), Si with 3 O has 18% (and gains 0.70 e)", "closest_of_those_metals": "In–Si at 2.63 Å, against 3.05 in the perfect film"}}, "search": "11 relaxations at neighbouring places, 15 NEBs and 17 saddles", "ionising": "It can give electrons to the conduction band. In r²SCAN the lowest such way found has its top 0.70 eV over the start. That is only an upper bound, and has no rate, since the band lies well over its true edge at this k-point. That way is lower than any hop that was found at this charge, so in r²SCAN it would probably ionise first.", "hops": [{"hop": "the vacancy moves", "saddles_on_the_way": 1, "film's_change": {"furthest_move": "O by 2.14 Å", "move_over_0.5_Å": "2 O", "bonds_broken": "1 In–O", "bonds_made": "2 In–O"}, "saddle": {"its_unstable_mode_moves_most": "O", "moving_O's_metals": "Si at 1.58 Å (3 O), In at 2.48 Å (5 O)", "atoms_within_3.5_Å_of_the_moving_O_xyz": "O 0.00 0.00 0.00; Si 1.29 0.91 -0.16; In 1.35 -1.61 1.31; O -2.57 -0.39 -0.09; O 1.37 2.20 0.78; O 1.98 1.04 -1.57; In -1.69 2.20 -0.40; O -0.56 0.11 2.99; O -1.45 2.12 1.68; In -2.38 0.05 1.96; In -2.20 -0.40 -2.24; O -0.54 -2.83 1.41; In -2.32 -2.47 0.12; O -1.50 -2.35 -2.01", "imaginary_wavenumber_cm⁻¹": 339}, "end": {"trapped_electrons": {"of_the_highest_filled_level": "In with 4 O has 20% (and gains 0.63 e), Si with 3 O has 16% (and gains 0.76 e)", "closest_of_those_metals": "In–Si at 2.70 Å, against 3.36 in the perfect film"}, "metals_about_the_emptied_site": "In2Si"}, "end_over_the_start_eV": {"r²SCAN": -0.3, "HSE06": -0.23, "DD-PBE0": -0.23, "HISS": -0.22, "HSE06, relaxed": -0.24}, "barrier_eV": {"r²SCAN": 1.74, "HSE06": 2.09, "DD-PBE0": 2.23, "HISS": 2.64, "HSE06, relaxed": 2.08}, "barrier's_range_across_methods": {"eV": 0.9, "percent_of_their_mean": 42}, "zero-point_change_eV": -0.09, "rates": {"100 °C": {"prefactor_THz": 3000.0, "log10_of_the_rate_per_second": {"DD-PBE0": -14.6, "HISS": -20.2, "HSE06, relaxed": -12.6}, "range_in_decades": 7.6}, "250 °C": {"prefactor_THz": 2300.0, "log10_of_the_rate_per_second": {"DD-PBE0": -6.1, "HISS": -10.1, "HSE06, relaxed": -4.6}, "range_in_decades": 5.4}, "400 °C": {"prefactor_THz": 2100.0, "log10_of_the_rate_per_second": {"DD-PBE0": -1.3, "HISS": -4.5, "HSE06, relaxed": -0.2}, "range_in_decades": 4.2}}, "notes": ["At the saddle, in r²SCAN and HSE06, the highest filled level lies over the conduction edge or within 0.3 eV of it, so in a larger cell the band may take its electrons.", "Its prefactor is unusually large, as the modes are much softer at the saddle. The harmonic rate may be too high."]}], "notes": ["The search went on past any minimum in which its electrons stayed on the same two metals, or in the same lone pair of a Sn, Sb or Ge, and counted that as its own site."]}], "note_on_the_runs": "A run of rough relaxations has up to four, with the time of all and the steps of the longest.", "run_times": ["rough r²SCAN relaxations of a search, in our DFT code, 9 runs (154 atoms): 313 to 1,034 s each on 4 vCPUs (AMD EPYC, Intel Xeon).", "rough r²SCAN bands, with their saddles and descents, in our DFT code, 47 runs (154 atoms): 198 to 3,710 s each on 4 vCPUs (AMD EPYC, Intel Xeon).", "r²SCAN saddle search and single point, in our DFT code, 5 runs (154 atoms): 257 to 812 s each on 8 vCPUs (AMD EPYC, Intel Xeon).", "single points in HSE06, DD-PBE0, HISS, with the search for lower states, in our DFT code, 8 runs (154 atoms): 36 to 147 s each on one H100.", "HSE06 saddle search and single point, in our DFT code, 4 runs (154 atoms): 34 to 40 s each on one H100.", "r²SCAN relaxation and single point, in our DFT code, 4 runs (154 atoms): 340 to 476 s each on 8 vCPUs (Intel Xeon).", "HSE06 relaxation and single point, in our DFT code, 4 runs (154 atoms): 20 to 29 s each on one H100.", "the whole cell's rough r²SCAN force constants, by finite differences, in our DFT code, 6 runs (154 atoms): 134 to 162 s each on one H100."]}